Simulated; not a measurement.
{"formula": "Ga(SO4)(OH)", "space_group": "C2/c", "property": "Bader charges", "method": {"name": "r²SCAN, with Bader's analysis of the density", "program": "our DFT code", "known_error": "In our tests on over 100 crystals, our DFT code's and VASP's mean charges of an element differed by 0.01 e in the median, and by about 0.3 e at most, in perchlorates, where our DFT code's match a calculation with all the electrons."}, "notes": ["Sites are numbered by element in the order of the structure's list, and are given only where an element's atoms differ by 0.05 e or more.", "A Bader charge is not an oxidation state: in a salt it's usually smaller, and in an alloy it also counts how the atoms share the space.", "Our own script averages the atoms' charges, and gives any maximum of the density on a bond between two like atoms of a non-metal or metalloid to those atoms.", "The remaining notes are on the crystal's structure and ground state.", "The gap in r²SCAN is typically 20 to 30% too narrow, by our tests."], "structure": {"cell": {"a": 7.291, "b": 7.135, "c": 7.161, "beta": 119.4}, "sites": [["Ga", "4a", 0, 0, 0], ["H", "4e", 0, 0.2269, 0.25], ["S", "4e", 0, 0.6175, 0.25], ["O", "4e", 0, 0.0912, 0.25], ["O", "8f", 0.0025, 0.2645, 0.9207], ["O", "8f", 0.1836, 0.4919, 0.3407]], "relaxed_in": "r²SCAN", "starting_structure": "a guess, made by putting other elements into another crystal's structure, and relaxing or resizing it with learned potentials"}, "values": {"mean_charges_e": {"Ga": 2.14, "H": 0.63, "S": 4.14, "O": -1.38}, "charges_of_unlike_sites_e": {"O1": -1.26, "O2": -1.42, "O3": -1.41}, "mean_basin_volumes_Å3": {"Ga": 6.8, "H": 1.8, "S": 3.3, "O": 13.9}}, "ground_state": {"method": "r²SCAN", "program": "our DFT code", "energy_above_hull_meV_per_atom": 0, "magnetic_order": "none"}, "run_times": {"this_property": ["Our DFT code, r²SCAN single point with Bader charges (16 atoms, 243 k-points): 11 s on 16 vCPUs (Intel Xeon)."]}}